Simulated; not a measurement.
{"formula": "Fr3In2Br9", "space_group": "R-3c", "property": "relaxed structure and formation energy", "method": {"name": "r²SCAN+rVV10", "program": "dft", "known_error": "On compounds with a large volume per atom in our tests, it missed measured formation enthalpies by 0.06 eV per atom and volumes by 1.7% on average."}, "notes": ["A learned potential took the relaxation's first steps, and DFT finished it. No distortion of lower symmetry was looked for, except any that an order of spins or orbitals brings, so the crystal may be unstable against one.", "The values with spin–orbit coupling rest on a further run, with no atom moved. All the others leave it out.", "The hull is built from a list of measured and predicted phases of these elements, in the same method. Most of those were relaxed by a learned potential and then loosely by DFT, which in a few left the potential's cell as it was.", "A label such as Br1 counts that element's sites, in the structure's order.", "The formation energy is relative to bcc Fr (a calculated form, as the solid has never been made), fcc In and solid Br₂.", "Our list of phases has no other structure of this formula, so none was compared.", "Nearly all the compounds of Fr from which the hull is built are copies of like elements' compounds, so a missing competing phase is likelier than usual.", "Francium has no stable isotope, so this crystal is radioactive.", "The gap of a halide in r²SCAN+rVV10 is typically 25 to 35% too narrow, by our tests."], "structure": {"cell": {"a": 13.353, "c": 19.224}, "sites": [["Fr", "18e", 0.3391, 0, 0.25], ["In", "12c", 0, 0, 0.1518], ["Br", "18e", 0.8435, 0, 0.25], ["Br", "36f", 0.003, 0.1733, 0.4115]], "relaxed_in": "r²SCAN+rVV10", "before_relaxation": {"source": "a guess, made by putting other elements into another crystal's structure, with its cell estimated from like compounds, by learned potentials and a fit to DFT's volumes", "space_group": "R-3c", "cell": {"a": 13.513, "c": 19.789}, "sites": [["Fr", "18e", 0.3373, 0, 0.25], ["In", "12c", 0, 0, 0.1529], ["Br", "18e", 0.8436, 0, 0.25], ["Br", "36f", 0.0019, 0.1728, 0.4096]]}}, "values": {"formation_energy_eV_per_atom": -1.51, "energy_above_hull_meV_per_atom": 0, "band_gap_eV": 2.96, "gap_is_direct": true, "least_direct_gap_eV": 2.96, "density_g_per_cm3": 5.43, "volume_Å3_per_atom": 35.34, "magnetic_order": "none", "formation_energy_with_spin_orbit_eV_per_atom": -1.507, "band_gap_with_spin_orbit_eV": 2.92, "least_direct_gap_with_spin_orbit_eV": 2.92, "dimensions_of_bonding": 3, "is_polar": false, "nearest_neighbours_Å": {"In–Br": 2.6, "Fr–Br": 3.82}, "neighbours": {"Fr": "12 Br at 3.82 to 3.96 Å [FrBr₁₂ anticuboctahedron]", "In": "6 Br (3 at 2.60 and 3 at 2.82 Å) [InBr₆ octahedron, angles 80 to 100°]", "Br1": "2 In at 2.82 Å (84° apart) and 4 Fr (2 at 3.93 and 2 at 3.96 Å)", "Br2": "1 In at 2.60 Å and 4 Fr (2 at 3.82, 1 at 3.83 and 1 at 3.92 Å)"}, "shortest_distances_of_other_pairs_Å": {"In–In": 3.78}, "lowest_mixture_of_other_formulas": [{"formula": "Fr2InBr5", "space_group": "I4mm", "share_of_atoms": 0.571, "formation_energy_eV_per_atom": -1.535, "structure_is_by_analogy": true}, {"formula": "FrInBr4", "space_group": "P2_12_12_1", "share_of_atoms": 0.429, "formation_energy_eV_per_atom": -1.379, "structure_is_by_analogy": true}], "energy_above_that_mixture_meV_per_atom": -42}, "notes_on_the_results": {"notes": ["Through its 6 Br, In shares a face with 1 In. That count leaves out Fr.", "The relaxed crystal is itself among the listed phases, one built by analogy with a form of Cs₃In₂Cl₉.", "No moments survive from a start with parallel spins.", "The band gap is direct, at Γ."]}, "run_times": {"relaxation_and_ground_state": ["The learned potential PET-MAD, first guess at the structure, which DFT may not use (28 atoms): 16 s on 4 vCPUs (AMD EPYC).", "r²SCAN+rVV10 single point (28 atoms, 3×3×3 k-mesh, spin-polarised): 87 s on 16 vCPUs (Intel Xeon).", "r²SCAN+rVV10 single point (28 atoms, 9 k-points): 64 s on 4 vCPUs (Intel Xeon).", "r²SCAN+rVV10 relaxation, 2 runs (28 atoms): 27 s (50 k-points, 2 steps) and 3.6 min (3×3×3 k-mesh, 8 steps) on 16 vCPUs.", "r²SCAN+rVV10 single point with band energies, 2 runs (28 atoms, 3×3×3 k-mesh): 13 s (bands at 3 k-points) and 66 s (bands at 24 k-points) on 16 vCPUs.", "r²SCAN+rVV10+SOC single point with band energies (28 atoms, 9 k-points, bands at 8 k-points): 2.6 min on 16 vCPUs (AMD EPYC).", "Together these used 2.6 vCPU-hours."]}}